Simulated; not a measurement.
{"material": "I4/mmm WSi₂(001) on Cmce P(010)", "family": "metals on semiconductors and insulators", "design": {"substrate": "P", "film": "WSi2", "fit": 1}, "method": "One abrupt interface between two stoichiometric slabs in vacuum, at 0 K, with the film strained to the substrate. Indices are on the axes of each space group's standard setting. Each crystal was relaxed beforehand in r²SCAN+rVV10 in VASP. The learned potential PET-MAD ranked its faces and endings, and with D3 chose the arrangement, and but for magnetic metals and some other magnets set the film's thinning and inner displacements and each slab's far face, which DFT holds as they are. r²SCAN+rVV10 in our DFT code (PAW, 480 eV, dipole correction) relaxed up to 6 Å on each side of the interface, and the same atoms of each slab alone, for up to three pairs of endings. The values are those of the pair with the highest work of separation less the cost of its two cuts, which is the potential's less what the bare slabs gain in DFT. Band edges are those of the unstrained bulk crystals in HSE06, plus any spin–orbit shift from r²SCAN in VASP, lined up by the atoms' potentials in each slab's middle, and followed to the interface along any field there.", "check_against_measurements": {"summary": "The barriers were compared with published measurements on 249 pairs, whatever face was measured and with a pair's two barriers related by its measured gap, and were 0.45 eV off for electrons and 0.53 for holes (root mean square), with the largest misses on wide gaps. Their differences between two substrates under one metal beat predicting none, though for electrons only narrowly without the gaps of over 5 eV, but those between two metals on one substrate didn't: they were 0.44 eV off against 0.38, though 70% of those measured at 0.2 eV or more had the right sign. The works were compared with those of 62 pairs, mostly from liquid drops on ceramics or glass and then raised by 28% (the median by which the solid metals' calculated surface energies exceed their liquids' measured surface tensions), and were 0.76 J/m² too high on average, most of all on nitrides, SiC and diamond, and their differences were worse than predicting none (1.04 against 0.54 J/m²). The dipole is unchecked. Where two metals' barriers were calculated to differ by 0.65 eV or more, the measured difference was typically a third of that, so a ranking of metals is the calculation's, and may not hold in real contacts. The 25 electron barriers that were calculated at 0.6 eV or less, with 1.5 eV or more for holes, were 0.5 eV too low on average. About a fifth of the library was added after this comparison: most of its magnets, ordered alloys and semimetals, every crystal of over 24 atoms, and those with Pr, Nd or a noble gas. Eleven electron barriers with those metals, seven of them Cr's, were then 0.77 eV off, or 0.43 without Cr on BN, which was 2.2 eV too low. Three more were stopped unfinished.", "properties": {"electron barrier": {"bar": "missed, with an error in a change of substrate of 0.63 eV, against a bar of 0.40 and 1.31 for predicting no change", "least_change_taken_as_resolved": "0.65 eV"}, "hole barrier": {"bar": "missed, with an error in a change of substrate of 0.80 eV, against a bar of 0.40 and 1.71 for predicting no change", "least_change_taken_as_resolved": "0.8 eV"}}, "failed": {"a barrier's change between two metals on one substrate": "an error of 0.44 eV, against a bar of 0.40 and 0.38 for predicting no change", "work of separation": "an error in a change of 1.04 J/m², against a bar of 0.45 and 0.54 for predicting no change"}}, "known_limit": "Against measurements of liquid metals on crystals with a gap, this method's works of separation did worse than predicting no change. They are those of ideal, clean faces, and can be many times the measured ones, above all on diamond, SiC and nitrides. Our DFT code often warns that a k-mesh, which is shifted off Γ, lacks the crystal's symmetry. For 107 bulk crystals with that warning, the HSE06 gaps were within 0.1 eV of VASP's. Its effect on the slabs is untested.", "warnings": ["Nothing tests how far the two crystals would react in time, or whether this interface could be grown. Other faces, endings or oxygen contents can give very different values."], "caution": "Some of these results are doubtful; see the notes after them.", "substrate": {"formula": "P", "space_group": "Cmce", "lattice_lengths_A": [3.287, 10.659, 4.484], "face": "(010)", "cells_in_the_ending": 1, "outer_planes_before_relaxing": "P₂, P₂ at 2.1 Å", "hse06_gap_eV": 0.39, "r2scan_rvv10_gap_without_spin_orbit_coupling_eV": 0.01, "spin_orbit_coupling_included": false, "bare_ionisation_energy_eV": 4.66, "bare_electron_affinity_eV": 4.27}, "film": {"formula": "WSi2", "space_group": "I4/mmm", "lattice_lengths_A": [3.204, 3.204, 7.795], "face": "(001)", "cells_in_the_ending": 1, "outer_planes_before_relaxing": "Si, W at 1.3 Å, Si at 2.6 Å", "on_the_relaxed_bare_face": "each element's outermost atom lies at a depth of 0.0 Å for Si and 1.3 Å for W", "note": "The lattice lengths are the unstrained crystal's, and the bare levels the strained film's.", "bare_work_function_eV": 4.69}, "fit": "6 cells of WSi₂(001) on 4 of P(010), with [110] along [001], in 59.0 Å² and 134 atoms; the film is strained by −1.0% and −3.3% in the plane and +0.9% along its normal", "values": {"electron_barrier_eV": 0.52, "hole_barrier_eV": -0.13, "work_of_separation_J_per_m2": 1.16, "shortest_distance_across_A": 2.25, "interface_dipole_eV": -0.1}, "standard_errors": {"electron_barrier_eV": 0.2, "hole_barrier_eV": 0.2, "interface_dipole_eV": 0.2}, "definitions": {"electron_barrier_eV": "The substrate's conduction edge less the Fermi level.", "hole_barrier_eV": "The Fermi level less the substrate's valence edge.", "work_of_separation_J_per_m2": "The energy to part the interface into two relaxed slabs, with the film still strained.", "shortest_distance_across_A": "The shortest distance between an atom of the substrate and one of the film.", "interface_dipole_eV": "How far joining raises the film's levels against the substrate's, from where a common vacuum level puts them.", "standard_errors": "Rough allowances for tied endings, a field in a slab, charge in r²SCAN's bands or a semimetal's gap on the k-mesh. They aren't statistical, and leave out the method's own error."}, "search": ["the learned potential PET-MAD, with D3's dispersion, relaxed 32 placings, and has a work of separation of 1.10 J/m² for this one", "P ends, before relaxing and in one cell of its face, in P₂, P₂ at 2.1 Å", "WSi₂ ends, before relaxing and in one cell of its face, in Si, W at 1.3 Å, Si at 2.6 Å"], "other_endings": [], "bonding": "shortest distance across 2.25 Å (Si–P, the film's atom first); contacts within 1.17 times their covalent radii and 0.7 Å of both atoms' shortest: Si–P 8.5 per nm² at 2.25–2.48 Å", "structure": {"cell_A": [[0.0, 4.484, 0.0], [-13.149, 0.0, 0.0], [0.0, 0.0, 50.4]], "symbols": "P P P P P P P P P P P P P P P P P P P P P P P P P P P P P P P P P P P P P P P P P P P P P P P P P P P P P P P P P P P P P P P P P P P P P P P P P P P P P P P P Si W Si Si W Si Si W Si Si W Si Si W Si Si W Si Si W Si Si W Si Si W Si Si W Si Si W Si Si W Si Si W Si Si W Si Si W Si Si W Si Si W Si Si W Si", "substrate_atoms": 80, "positions_from_the_learned_potential_A": [[-8.23, 1.89, 7.05], [-9.87, 0.44, 7.04], [-8.23, 2.67, 9.14], [-9.87, 4.14, 9.14], [-9.86, 1.85, 12.36], [-8.22, 0.39, 12.36], [-9.86, 2.63, 14.47], [-8.22, 4.1, 14.47], [-8.22, 1.85, 17.69], [-9.86, 0.39, 17.69], [-8.22, 2.63, 19.8], [-9.86, 4.1, 19.8], [-9.86, 1.85, 23.02], [-8.22, 0.39, 23.02], [-9.86, 2.63, 25.13], [-8.22, 4.1, 25.13], [-8.21, 1.95, 28.15], [-9.9, 0.49, 28.18], [-8.21, 2.72, 30.26], [-9.78, 4.26, 30.31], [-4.94, 1.89, 7.05], [-6.58, 0.44, 7.04], [-4.94, 2.67, 9.14], [-6.58, 4.14, 9.14], [-6.57, 1.85, 12.36], [-4.93, 0.39, 12.36], [-6.57, 2.63, 14.47], [-4.93, 4.1, 14.47], [-4.93, 1.85, 17.69], [-6.57, 0.39, 17.69], [-4.93, 2.63, 19.8], [-6.57, 4.1, 19.8], [-6.57, 1.85, 23.02], [-4.93, 0.39, 23.02], [-6.57, 2.63, 25.13], [-4.93, 4.1, 25.13], [-4.88, 1.95, 28.35], [-6.52, 0.49, 28.19], [-5.11, 2.68, 30.54], [-6.64, 4.26, 30.31], [-1.65, 1.89, 7.05], [-3.3, 0.44, 7.04], [-1.65, 2.67, 9.14], [-3.3, 4.14, 9.14], [-3.29, 1.85, 12.36], [-1.64, 0.39, 12.36], [-3.29, 2.63, 14.47], [-1.64, 4.1, 14.47], [-1.64, 1.85, 17.69], [-3.29, 0.39, 17.69], [-1.64, 2.63, 19.8], [-3.29, 4.1, 19.8], [-3.29, 1.85, 23.02], [-1.64, 0.39, 23.02], [-3.29, 2.63, 25.13], [-1.64, 4.1, 25.13], [-1.64, 1.92, 28.48], [-3.27, 0.5, 28.45], [-1.63, 2.8, 30.72], [-3.42, 4.14, 30.68], [-11.51, 1.89, 7.05], [-0.01, 0.44, 7.04], [-11.51, 2.67, 9.14], [-0.01, 4.14, 9.14], [0.0, 1.85, 12.36], [-11.5, 0.39, 12.36], [0.0, 2.63, 14.47], [-11.5, 4.1, 14.47], [-11.5, 1.85, 17.69], [0.0, 0.39, 17.69], [-11.5, 2.63, 19.8], [0.0, 4.1, 19.8], [0.0, 1.85, 23.02], [-11.5, 0.39, 23.02], [0.0, 2.63, 25.13], [-11.5, 4.1, 25.13], [-11.54, 1.95, 28.35], [-0.01, 0.5, 28.45], [-11.31, 2.69, 30.55], [-13.0, 4.14, 30.68], [-1.64, 2.38, 43.36], [-1.64, 0.14, 42.02], [-1.64, 2.38, 40.77], [-1.64, 0.13, 39.45], [-1.64, 2.38, 38.14], [-1.64, 0.13, 36.85], [-1.64, 2.37, 35.57], [-1.64, 0.13, 34.29], [-1.64, 2.37, 33.01], [-6.02, 2.38, 43.36], [-6.02, 0.14, 42.02], [-6.02, 2.38, 40.77], [-6.02, 0.13, 39.45], [-6.02, 2.38, 38.14], [-6.03, 0.14, 36.83], [-6.02, 2.38, 35.51], [-6.01, 0.14, 34.23], [-5.96, 2.38, 32.93], [-3.83, 0.14, 43.36], [-3.83, 2.38, 42.02], [-3.83, 0.13, 40.77], [-3.83, 2.38, 39.45], [-3.83, 0.14, 38.14], [-3.84, 2.38, 36.84], [-3.83, 0.13, 35.55], [-3.82, 2.37, 34.28], [-3.79, 0.12, 32.98], [-10.4, 2.38, 43.36], [-10.4, 0.14, 42.02], [-10.4, 2.38, 40.77], [-10.4, 0.13, 39.45], [-10.41, 2.38, 38.14], [-10.4, 0.14, 36.83], [-10.4, 2.38, 35.51], [-10.42, 0.14, 34.23], [-10.46, 2.38, 32.93], [-8.21, 0.14, 43.36], [-8.21, 2.38, 42.02], [-8.21, 0.13, 40.77], [-8.21, 2.38, 39.45], [-8.21, 0.14, 38.14], [-8.21, 2.38, 36.82], [-8.21, 0.14, 35.49], [-8.21, 2.38, 34.21], [-8.21, 0.14, 32.92], [-12.59, 0.14, 43.36], [-12.6, 2.38, 42.02], [-12.59, 0.13, 40.77], [-12.6, 2.38, 39.45], [-12.6, 0.14, 38.14], [-12.59, 2.38, 36.84], [-12.59, 0.13, 35.55], [-12.61, 2.37, 34.28], [-12.63, 0.13, 32.98]], "relaxed_positions_A": [[-8.23, 1.89, 7.05], [-9.87, 0.44, 7.04], [-8.23, 2.67, 9.14], [-9.87, 4.14, 9.14], [-9.86, 1.85, 12.36], [-8.22, 0.39, 12.36], [-9.86, 2.63, 14.47], [-8.22, 4.1, 14.47], [-8.22, 1.85, 17.69], [-9.86, 0.39, 17.69], [-8.22, 2.63, 19.8], [-9.86, 4.1, 19.8], [-9.86, 1.85, 23.02], [-8.22, 0.39, 23.02], [-9.86, 2.63, 25.13], [-8.22, 4.1, 25.13], [-8.21, 1.93, 28.28], [-9.91, 0.5, 28.33], [-8.21, 2.71, 30.4], [-9.78, 4.25, 30.49], [-4.94, 1.89, 7.05], [-6.58, 0.44, 7.04], [-4.94, 2.67, 9.14], [-6.58, 4.14, 9.14], [-6.57, 1.85, 12.36], [-4.93, 0.39, 12.36], [-6.57, 2.63, 14.47], [-4.93, 4.1, 14.47], [-4.93, 1.85, 17.69], [-6.57, 0.39, 17.69], [-4.93, 2.63, 19.8], [-6.57, 4.1, 19.8], [-6.57, 1.85, 23.02], [-4.93, 0.39, 23.02], [-6.57, 2.63, 25.13], [-4.93, 4.1, 25.13], [-4.86, 1.96, 28.41], [-6.52, 0.5, 28.33], [-5.08, 2.72, 30.76], [-6.64, 4.25, 30.49], [-1.65, 1.89, 7.05], [-3.3, 0.44, 7.04], [-1.65, 2.67, 9.14], [-3.3, 4.14, 9.14], [-3.29, 1.85, 12.36], [-1.64, 0.39, 12.36], [-3.29, 2.63, 14.47], [-1.64, 4.1, 14.47], [-1.64, 1.85, 17.69], [-3.29, 0.39, 17.69], [-1.64, 2.63, 19.8], [-3.29, 4.1, 19.8], [-3.29, 1.85, 23.02], [-1.64, 0.39, 23.02], [-3.29, 2.63, 25.13], [-1.64, 4.1, 25.13], [-1.64, 1.95, 28.35], [-3.25, 0.55, 28.26], [-1.64, 2.77, 31.04], [-3.4, 4.16, 30.99], [-11.51, 1.89, 7.05], [-0.01, 0.44, 7.04], [-11.51, 2.67, 9.14], [-0.01, 4.14, 9.14], [0.0, 1.85, 12.36], [-11.5, 0.39, 12.36], [0.0, 2.63, 14.47], [-11.5, 4.1, 14.47], [-11.5, 1.85, 17.69], [0.0, 0.39, 17.69], [-11.5, 2.63, 19.8], [0.0, 4.1, 19.8], [0.0, 1.85, 23.02], [-11.5, 0.39, 23.02], [0.0, 2.63, 25.13], [-11.5, 4.1, 25.13], [-11.57, 1.96, 28.41], [-0.03, 0.55, 28.26], [-11.35, 2.72, 30.76], [-13.03, 4.16, 30.99], [-1.63, 2.27, 43.63], [-1.64, 0.03, 42.29], [-1.64, 2.27, 41.04], [-1.64, 0.03, 39.73], [-1.64, 2.27, 38.42], [-1.64, 0.04, 37.11], [-1.64, 2.3, 35.84], [-1.64, 0.07, 34.58], [-1.64, 2.37, 33.25], [-6.02, 2.27, 43.63], [-6.02, 0.03, 42.29], [-6.02, 2.27, 41.04], [-6.02, 0.03, 39.73], [-6.02, 2.27, 38.42], [-6.03, 0.04, 37.07], [-6.05, 2.29, 35.74], [-5.98, 0.05, 34.5], [-5.86, 2.36, 33.08], [-3.83, 0.03, 43.63], [-3.83, 2.27, 42.29], [-3.83, 0.03, 41.04], [-3.83, 2.27, 39.73], [-3.83, 0.03, 38.42], [-3.85, 2.26, 37.1], [-3.84, -0.01, 35.82], [-3.8, 2.22, 34.55], [-3.78, -0.08, 33.22], [-10.4, 2.27, 43.63], [-10.4, 0.03, 42.29], [-10.4, 2.27, 41.04], [-10.4, 0.03, 39.73], [-10.41, 2.27, 38.42], [-10.39, 0.04, 37.07], [-10.38, 2.29, 35.74], [-10.45, 0.05, 34.5], [-10.56, 2.36, 33.08], [-8.21, 0.03, 43.63], [-8.21, 2.27, 42.29], [-8.21, 0.03, 41.04], [-8.21, 2.27, 39.73], [-8.21, 0.03, 38.42], [-8.21, 2.27, 37.07], [-8.21, 0.02, 35.68], [-8.21, 2.26, 34.26], [-8.21, 0.02, 33.01], [-12.59, 0.03, 43.63], [-12.6, 2.27, 42.29], [-12.59, 0.03, 41.04], [-12.6, 2.27, 39.73], [-12.6, 0.03, 38.42], [-12.58, 2.26, 37.1], [-12.59, -0.01, 35.82], [-12.63, 2.22, 34.55], [-12.65, -0.08, 33.22]], "largest_force_eV_per_A": 0.078}, "notes_on_the_results": {"warnings": ["r²SCAN all but closes P's gap, so its edges are less sure.", "The Fermi level has reached r²SCAN's own valence band, whose carriers hold it back, so the barriers are less sure. The edges are read just behind the relaxed atoms.", "A negative barrier's size isn't reliable, since the edges were corrected after the charge had settled, and the k-mesh misses the band's extremum. It means that there is little or no barrier, and that the other is about the gap."]}, "run_times": ["structure search with the learned potential PET-MAD and D3 (134 atoms): 265 s on 16 vCPUs (AMD EPYC).", "r²SCAN+rVV10 potentials and edges of a bulk crystal in our DFT code (4 atoms): 6 s on 16 vCPUs (AMD EPYC).", "HSE06 band edges of a bulk crystal in our DFT code (4 atoms): 7 s on 16 vCPUs (AMD EPYC).", "r²SCAN+rVV10 relaxation of a slab in our DFT code, 3 runs (54 to 134 atoms): 75 to 3,816 s each on 16 vCPUs (Intel Xeon).", "r²SCAN+rVV10 single point of a slab in our DFT code, 3 runs (54 to 134 atoms): 74 to 321 s each on 16 vCPUs (Intel Xeon)."]}